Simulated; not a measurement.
{"property": "segregation of a dopant, solute or vacancy to a planar fault", "host": "SiC", "host_structure": "zinc-blende", "fault": "intrinsic stacking fault on (1 1 1)", "guest": "Ge on a site of Si, neutral", "series": ["Guests on sites of Si at the intrinsic stacking fault on (1 1 1) in zinc-blende SiC"], "definition": "A segregation energy is that of the cell with the guest at a site, less that with it at the reference, 12.9 Å from the fault's middle. A negative one means that the fault binds the guest. The record is for this charge alone, which needn't be the stable one.", "method": "r²SCAN in VASP 6.6.1, with plane waves and PAW, in a fixed periodic cell of 264 sites, in which the faults lie 28 Å apart and the guest 10.7 Å from its images. The learned potential PET-MAD, which knows no charge, relaxed 24 starts, with the guest or its neighbours pushed off each site. r²SCAN relaxed every atom, from each ideal site, shaken and without symmetry. It took the PAW files C, Si and Ge_d, and our own optimiser moved the atoms. Any Bader charges are critic2's, on VASP's grid, and any moments are within the PAW spheres. The plane waves had a cutoff of 500 eV, with Gaussian smearing of 0.01 eV, and energies are taken to zero width. The k-mesh was 2×2×1, shifted off Γ. Each final structure was run with and without spin, unless it had closed shells and a gap of over 0.4 eV, and the lower state kept. HSE06 and PBEsol repeated the main sites as single points on r²SCAN's structures, at 500 and 500 eV. The structures were scaled by 1.001 for PBEsol, which brings the pure host to that functional's own volume. HSE06 began from r²SCAN's spin, at the one k-point (¼, ¼, ¼) and with a coarser grid for the orbitals, and its energies add r²SCAN's change from those to its own mesh and grid. There is no spin–orbit coupling, and no vibration or temperature. Neighbours are listed out to 2.30 Å, or to 1.22 times the nearest one's distance if that is more. The clean fault's and the perfect crystal's values are from smaller cells, with their own meshes and cutoffs.", "known_errors": "No segregation energy has been checked against a measurement. Wider or longer cells moved ten guests' energies by 0.003 eV (3%) on average, and at most by 0.019. A search with about three times the starts, and harder shakes, changed one of 32 cases drawn at random by over 0.01 eV: an interstitial H, by 0.08. None of those guests had a lone pair. Any checks and tests that are quoted were made in another program, our DFT code, on like cells. On 33 cases in semiconductors, the two programs' segregation energies differed on average by 0.005 eV (2%) in r²SCAN and 0.004 (2%) in HSE06, and at most by 0.04 of 1.5 eV.", "segregation_energy_on_the_site_nearest_the_fault's_middle_eV": {"r2SCAN": -0.007, "HSE06": -0.007, "PBEsol": -0.006}, "agreement": "Every method is within 0.01 of zero.", "lowest_site_near_the_fault": {"height_ang": -2.21, "segregation_energy_eV": {"r2SCAN": -0.017, "HSE06": -0.017, "PBEsol": -0.016}}, "sites": [{"height_ang": 0.32, "segregation_energy_eV": {"r2SCAN": -0.007, "HSE06": -0.007, "PBEsol": -0.006}, "r2SCAN": {"without_the_guest": {"stacking": "hexagonal", "neighbours_ang": "3 C at 1.886, 1 C at 1.891"}, "neighbours_ang": "4 C at 1.957", "move_off_the_site_ang": 0.01, "bader_charge_e": 1.5, "gap_on_a_mesh_that_misses_the_band_edges_eV": 2.16}}, {"height_ang": -2.21, "segregation_energy_eV": {"r2SCAN": -0.017, "HSE06": -0.017, "PBEsol": -0.016}, "r2SCAN": {"without_the_guest": {"stacking": "hexagonal", "neighbours_ang": "4 C at 1.888"}, "neighbours_ang": "3 C at 1.957, 1 C at 1.961", "move_off_the_site_ang": 0.0, "bader_charge_e": 1.5, "gap_on_a_mesh_that_misses_the_band_edges_eV": 2.17}}, {"height_ang": 2.83, "segregation_energy_eV": {"r2SCAN": 0.014}, "r2SCAN": {"without_the_guest": {"stacking": "cubic", "neighbours_ang": "4 C at 1.885"}, "neighbours_ang": "4 C at 1.955", "move_off_the_site_ang": 0.01, "bader_charge_e": 1.5, "gap_on_a_mesh_that_misses_the_band_edges_eV": 2.15}}, {"height_ang": -4.73, "segregation_energy_eV": {"r2SCAN": 0.002}, "r2SCAN": {"without_the_guest": {"stacking": "cubic", "neighbours_ang": "4 C at 1.885"}, "neighbours_ang": "4 C at 1.955", "move_off_the_site_ang": 0.0, "bader_charge_e": 1.5, "gap_on_a_mesh_that_misses_the_band_edges_eV": 2.17}}, {"height_ang": -12.27, "segregation_energy_eV": {"r2SCAN": 0.0}, "r2SCAN": {"without_the_guest": {"stacking": "cubic", "neighbours_ang": "4 C at 1.885"}, "neighbours_ang": "4 C at 1.956", "move_off_the_site_ang": 0.0, "bader_charge_e": 1.5, "gap_on_a_mesh_that_misses_the_band_edges_eV": 2.18}}, {"height_ang": 12.89, "role": "the reference", "stands_at_eV": 0.0, "r2SCAN": {"without_the_guest": {"stacking": "cubic", "neighbours_ang": "4 C at 1.885"}, "neighbours_ang": "4 C at 1.956", "move_off_the_site_ang": 0.0, "bader_charge_e": 1.5, "gap_on_a_mesh_that_misses_the_band_edges_eV": 2.18}}], "change_in_the_fault's_energy_for_each_percent_of_those_sites_mJ_per_m2": {"about": "It's an estimate for dilute guests spread at random, with no segregation. One part sums the energies on the 4 atomic planes of Si nearest the fault, and is uncertain by about 0.4, from the reference alone. The other is from the fault's own stress, as each per cent changes the lattice by +0.048%, taken as alike along all axes.", "r2SCAN": 0.4, "its_parts": {"from_the_sites": -0.1, "from_the_lattice": 0.5}}, "relaxation_volume_at_the_reference_from_the_cell's_pressure_r2SCAN_ang3": 3.0, "clean_fault_r2SCAN": {"energy_mJ_per_m2": 17.3, "expansion_along_the_normal_ang": 0.017, "volume_for_each_site_ang3": 10.32}, "perfect_crystal_r2SCAN": {"space_group": "F-43m (216)", "unstrained_cell_to_which_the_indices_refer": {"a_ang": 4.354, "b_ang": 4.354, "c_ang": 4.354, "alpha": 90.0, "beta": 90.0, "gamma": 90.0}, "bulk_modulus_at_fixed_shape_and_sites_GPa": 228, "unstrained_gap_on_its_own_denser_mesh_eV": 1.73}, "structures_r2SCAN": {"about": "The atoms are those nearest the guest, in Å from it, with z along the fault's normal.", "cell_ang": [[9.236, -5.333, 0.0], [0.0, 10.665, 0.0], [0.0, 0.0, 27.668]], "at_a_height_of_0.32_ang": ["Ge 0.000 0.000 0.000", "C -1.594 -0.920 -0.661", "C 0.000 1.841 -0.661", "C 1.594 -0.920 -0.661", "C 0.000 0.000 1.958", "Si -3.092 -0.003 -0.010", "Si 1.543 2.680 -0.010", "Si 3.093 -0.003 -0.010", "Si -1.549 -2.677 -0.010", "Si 1.550 -2.677 -0.010", "Si -1.543 2.680 -0.010", "Si -1.546 -0.893 2.527", "Si 0.001 1.786 2.527", "Si 1.547 -0.893 2.527", "Si -1.548 -0.894 -2.541", "Si 0.000 1.789 -2.541", "Si 1.549 -0.894 -2.541", "C 0.000 0.000 -3.155"], "at_the_reference": ["Ge 0.000 0.000 0.000", "C 1.597 0.921 -0.652", "C 0.000 -1.843 -0.652", "C -1.596 0.922 -0.652", "C 0.000 0.000 1.958", "Si -1.544 -2.681 -0.001", "Si -3.093 0.002 -0.001", "Si -1.549 2.677 -0.001", "Si 1.549 2.678 -0.001", "Si 3.094 0.003 -0.001", "Si 1.545 -2.681 -0.002", "Si 1.550 0.894 -2.527", "Si -1.545 -0.892 2.530", "Si 0.000 -1.789 -2.527", "Si 0.000 1.784 2.530", "Si -1.549 0.894 -2.527", "Si 1.546 -0.892 2.531"]}, "run_times": ["r²SCAN relaxation of the perfect crystal, in VASP (2 atoms): 102 s on 16 vCPUs (AMD EPYC).", "r²SCAN relaxation of a fault, with single points of it and of the perfect crystal, in VASP (22 atoms): 481 s on 32 vCPUs (AMD EPYC).", "a search of a guest's sites and forms on the learned potential PET-MAD (264 atoms): 236 s on 16 vCPUs (AMD EPYC).", "r²SCAN runs of the wide cell without a guest, in VASP, 2 runs (264 atoms): 779 to 3,918 s each on 32 vCPUs (AMD EPYC, Intel Xeon).", "r²SCAN relaxation and single point of a guest at one site, in VASP, 6 runs (264 atoms): 2,298 to 3,572 s each on 32 vCPUs (AMD EPYC, Intel Xeon).", "HSE06 single points on r²SCAN's structures, in VASP, 3 runs (264 atoms): 2,055 to 2,400 s each on 32 vCPUs (AMD EPYC).", "PBEsol search for the perfect crystal's volume, in VASP (2 atoms): 15 s on 16 vCPUs (AMD EPYC).", "PBEsol single points on r²SCAN's structures, in VASP, 3 runs (264 atoms): 324 to 468 s each on 32 vCPUs (AMD EPYC, Intel Xeon)."]}